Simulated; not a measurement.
{"material": "P4/mmm K₂PtCl₄(201) on Pmc2₁ InGaN₂(110) [wurtzite (10-10)]", "family": "junctions of semiconductors and insulators", "design": {"substrate": "InGaN2", "film": "K2PtCl4", "fit": 1}, "method": "One abrupt interface between two stoichiometric slabs in vacuum, at 0 K, with the film strained to the substrate. Indices are on the axes of each space group's standard setting. Each crystal was relaxed beforehand in r²SCAN+rVV10 in VASP. The learned potential PET-MAD ranked its faces and endings, and with D3 chose the arrangement, and but for magnetic metals and some other magnets set the film's thinning and inner displacements and each slab's far face, which DFT holds as they are. r²SCAN+rVV10 in our DFT code (PAW, 480 eV, dipole correction) relaxed up to 6 Å on each side of the interface, and the same atoms of each slab alone, for up to three pairs of endings. The values are those of the pair with the highest work of separation less the cost of its two cuts, which is the potential's less what the bare slabs gain in DFT. Band edges are those of the unstrained bulk crystals in HSE06, plus any spin–orbit shift from r²SCAN in VASP, lined up by the atoms' potentials in each slab's middle, and followed to the interface along any field there.", "check_against_measurements": {"summary": "The valence offsets were compared with published measurements on 103 pairs, whatever face was measured, and the conduction offsets on 40, many of them derived from measured gaps. They were 0.91 and 0.93 eV off (root mean square). Half of the valence offsets were within 0.38 eV, but 19 missed by over 1 eV, and the worst by 3.9 eV. Sorted afterwards, those with a face that is said to be made neutral by a partly filled plane, or with a warning of a field, did no better than predicting no change, and those with a gap of over 6 eV were about 1.2 eV off. The work and the dipole are unchecked. About a fifth of the library was added after this comparison: most of its magnets, ordered alloys and semimetals, every crystal of over 24 atoms, and those with Pr, Nd or a noble gas.", "properties": {"valence offset": {"bar": "missed, with a mean error in a change of 0.92 eV, against a bar of 0.35 and 1.76 for predicting no change", "least_change_taken_as_resolved": "0.95 eV"}, "conduction offset": {"bar": "missed, with a mean error in a change of 0.70 eV, against a bar of 0.35 and 1.42 for predicting no change", "least_change_taken_as_resolved": "0.95 eV"}}}, "warnings": ["InGaN₂ is a small ordered cell, which stands for a crystal whose mixed atoms are usually disordered. Its gap and band edges may differ from a random one's by a few tenths of an eV.", "Nothing tests how far the two crystals would react in time, or whether this interface could be grown. Other faces, endings or oxygen contents can give very different values."], "caution": "Some of these results are doubtful; see the notes after them.", "substrate": {"formula": "InGaN2", "space_group": "Pmc2_1", "lattice_lengths_A": [3.341, 5.848, 5.45], "face": "(110)", "cells_in_the_ending": 1, "outer_planes_before_relaxing": "InGaN₂, InGaN₂ at 1.0 Å, InGaN₂ at 3.0 Å", "on_the_relaxed_bare_face": "each element's outermost atom lies at a depth of 0.0 Å for N, 0.1 Å for In and 0.4 Å for Ga", "hse06_gap_eV": 1.59, "r2scan_rvv10_gap_without_spin_orbit_coupling_eV": 0.82, "spin_orbit_coupling_included": true, "bare_ionisation_energy_eV": 5.95, "bare_electron_affinity_eV": 4.36}, "film": {"formula": "K2PtCl4", "space_group": "P4/mmm", "lattice_lengths_A": [6.973, 6.973, 4.049], "face": "(201)", "cells_in_the_ending": 1, "outer_planes_before_relaxing": "KCl₂, Pt at 1.3 Å, K₂Cl₄ at 2.6 Å (the cut goes through a plane of K₂Cl₄, and leaves it partly filled, with KCl₂)", "on_the_relaxed_bare_face": "each element's outermost atom lies at a depth of 0.0 Å for Cl, 0.2 Å for K and 1.3 Å for Pt", "note": "The lattice lengths are the unstrained crystal's, and the bare levels the strained film's.", "hse06_gap_eV": 3.07, "r2scan_rvv10_gap_without_spin_orbit_coupling_eV": 2.06, "spin_orbit_coupling_included": true, "bare_ionisation_energy_eV": 6.03, "bare_electron_affinity_eV": 2.96}, "fit": "1 cell of K₂PtCl₄(201) on 2 of InGaN₂(110), with [010] along [1-10], in 73.4 Å² and 177 atoms; the film is strained by +2.0% and −3.4% in the plane and +0.4% along its normal", "values": {"valence_offset_eV": -1.29, "conduction_offset_eV": 0.19, "work_of_separation_J_per_m2": 0.52, "shortest_distance_across_A": 2.59, "interface_dipole_eV": -1.21, "alignment": "straddling (type I), with the lower conduction edge in InGaN₂ and the higher valence edge in InGaN₂"}, "standard_errors": {}, "definitions": {"valence_offset_eV": "The film's valence edge less the substrate's.", "conduction_offset_eV": "The film's conduction edge less the substrate's.", "work_of_separation_J_per_m2": "The energy to part the interface into two relaxed slabs, with the film still strained.", "shortest_distance_across_A": "The shortest distance between an atom of the substrate and one of the film.", "interface_dipole_eV": "How far joining raises the film's levels against the substrate's, from where a common vacuum level puts them."}, "search": ["the learned potential PET-MAD, with D3's dispersion, relaxed 32 placings, and has a work of separation of 0.57 J/m² for this one", "InGaN₂ ends, before relaxing and in one cell of its face, in InGaN₂, InGaN₂ at 1.0 Å, InGaN₂ at 3.0 Å", "K₂PtCl₄ ends, before relaxing and in one cell of its face, in KCl₂, Pt at 1.3 Å, K₂Cl₄ at 2.6 Å (the cut goes through a plane of K₂Cl₄, and leaves it partly filled, with KCl₂)", "InGaN₂'s indices are on its ordered cell's axes, and its (110) is the (10-10) face of its parent wurtzite"], "other_endings": [], "bonding": "shortest distance across 2.59 Å (Cl–Ga, the film's atom first); contacts within 1.17 times their covalent radii and 0.7 Å of both atoms' shortest: Cl–Ga 1.4 per nm² at 2.59 Å, Cl–In 1.4 per nm² at 2.61 Å, K–N 2.7 per nm² at 2.72–2.85 Å, K–Ga 1.4 per nm² at 3.26 Å", "structure": {"cell_A": [[0.0, 6.736, 0.0], [-10.899, 0.0, 0.0], [0.0, 0.0, 56.0]], "symbols": "N In Ga N N Ga In N N In Ga N N Ga In N N In Ga N N Ga In N N In Ga N N Ga In N N In Ga N N Ga In N N In Ga N N Ga In N N In Ga N N Ga In N N In Ga N N Ga In N N In Ga N N Ga In N N In Ga N N Ga In N N In Ga N N Ga In N N In Ga N N Ga In N N In Ga N N Ga In N N In Ga N N Ga In N N In Ga N N Ga In N N In Ga N N Ga In N K Cl Cl Pt Cl Cl K K Cl Cl Pt Cl Cl K K Cl Cl Pt Cl Cl K K Cl Cl Pt Cl Cl K K Cl Cl Pt Cl Cl K K Cl Cl Pt Cl Cl K K Cl Cl Pt Cl Cl K", "substrate_atoms": 128, "positions_from_the_learned_potential_A": [[-0.55, 2.8, 7.03], [-2.59, 2.74, 7.12], [-2.58, 6.05, 7.35], [-0.8, 5.94, 7.01], [-3.53, 4.49, 7.82], [-5.49, 4.43, 7.86], [-5.47, 0.95, 7.85], [-3.32, 0.94, 8.01], [-0.55, 4.47, 9.83], [-2.72, 4.39, 9.89], [-2.7, 0.98, 9.94], [-0.78, 0.87, 9.92], [-3.51, 6.16, 10.76], [-5.46, 6.08, 10.81], [-5.47, 2.64, 10.83], [-3.29, 2.58, 10.89], [-0.55, 6.12, 12.72], [-2.72, 6.06, 12.75], [-2.72, 2.63, 12.78], [-0.77, 2.55, 12.83], [-3.5, 1.09, 13.67], [-5.44, 1.0, 13.71], [-5.45, 4.31, 13.75], [-3.28, 4.25, 13.78], [-0.55, 1.04, 15.62], [-2.72, 0.98, 15.65], [-2.72, 4.29, 15.69], [-0.77, 4.2, 15.73], [-3.5, 2.75, 16.57], [-5.44, 2.66, 16.62], [-5.45, 5.96, 16.65], [-3.28, 5.91, 16.69], [-0.55, 2.7, 18.52], [-2.72, 2.64, 18.55], [-2.72, 5.95, 18.59], [-0.77, 5.86, 18.64], [-3.5, 4.4, 19.47], [-5.44, 4.32, 19.52], [-5.45, 0.88, 19.55], [-3.28, 0.83, 19.59], [-0.55, 4.36, 21.42], [-2.72, 4.3, 21.45], [-2.72, 0.87, 21.49], [-0.77, 0.78, 21.54], [-3.5, 6.06, 22.37], [-5.44, 5.97, 22.42], [-5.45, 2.54, 22.45], [-3.28, 2.49, 22.49], [-0.57, 6.03, 24.3], [-2.76, 5.98, 24.38], [-2.74, 2.53, 24.38], [-0.78, 2.44, 24.43], [-3.52, 1.01, 25.26], [-5.45, 0.89, 25.31], [-5.45, 4.22, 25.36], [-3.28, 4.14, 25.34], [-0.62, 0.95, 27.15], [-2.79, 0.95, 27.33], [-2.78, 4.18, 27.3], [-0.81, 4.09, 27.33], [-3.53, 2.69, 28.16], [-5.36, 2.56, 28.01], [-5.28, 5.86, 28.23], [-3.22, 5.82, 28.14], [-6.0, 2.8, 7.03], [-8.04, 2.74, 7.12], [-8.03, 6.05, 7.35], [-6.25, 5.94, 7.01], [-8.98, 4.49, 7.82], [-0.04, 4.43, 7.86], [-0.02, 0.95, 7.85], [-8.77, 0.94, 8.01], [-6.0, 4.47, 9.83], [-8.17, 4.39, 9.89], [-8.15, 0.98, 9.94], [-6.23, 0.87, 9.92], [-8.96, 6.16, 10.76], [-0.01, 6.08, 10.81], [-0.02, 2.64, 10.83], [-8.74, 2.58, 10.89], [-6.0, 6.12, 12.72], [-8.17, 6.06, 12.75], [-8.17, 2.63, 12.78], [-6.22, 2.55, 12.83], [-8.95, 1.09, 13.67], [-10.89, 1.0, 13.71], [-10.9, 4.31, 13.75], [-8.73, 4.25, 13.78], [-6.0, 1.04, 15.62], [-8.17, 0.98, 15.65], [-8.17, 4.29, 15.69], [-6.22, 4.2, 15.73], [-8.95, 2.75, 16.57], [-10.89, 2.66, 16.62], [-10.9, 5.96, 16.65], [-8.73, 5.91, 16.69], [-6.0, 2.7, 18.52], [-8.17, 2.64, 18.55], [-8.17, 5.95, 18.59], [-6.22, 5.86, 18.64], [-8.95, 4.4, 19.47], [-10.89, 4.32, 19.52], [-10.9, 0.88, 19.55], [-8.73, 0.83, 19.59], [-6.0, 4.36, 21.42], [-8.17, 4.3, 21.45], [-8.17, 0.87, 21.49], [-6.22, 0.78, 21.54], [-8.95, 6.06, 22.37], [-10.89, 5.97, 22.42], [-10.9, 2.54, 22.45], [-8.73, 2.49, 22.49], [-6.01, 6.02, 24.32], [-8.17, 5.97, 24.37], [-8.17, 2.52, 24.4], [-6.23, 2.45, 24.45], [-8.94, 0.99, 25.31], [-10.87, 0.89, 25.24], [-10.9, 4.22, 25.28], [-8.73, 4.14, 25.36], [-6.03, 0.92, 27.23], [-8.18, 0.88, 27.4], [-8.21, 4.19, 27.31], [-6.26, 4.14, 27.38], [-8.99, 2.67, 28.22], [-10.76, 2.55, 27.8], [-10.87, 5.88, 28.03], [-8.81, 5.77, 28.22], [-3.79, 0.7, 48.99], [-1.42, 5.65, 48.99], [-1.42, 2.48, 48.99], [-2.52, 4.07, 47.75], [-3.62, 2.45, 46.5], [-3.61, 5.69, 46.49], [-0.71, 0.71, 46.46], [-6.35, 4.07, 46.14], [-8.97, 5.69, 46.27], [-8.96, 2.44, 46.27], [-10.06, 4.07, 45.04], [-0.28, 2.45, 43.81], [-0.28, 5.69, 43.81], [-8.54, 0.69, 43.69], [-3.03, 4.07, 43.71], [-5.8, 5.7, 43.58], [-5.81, 2.44, 43.59], [-6.91, 4.07, 42.36], [-8.03, 2.45, 41.14], [-7.99, 5.68, 41.11], [-5.34, 0.7, 41.04], [-10.79, 4.07, 41.04], [-2.65, 5.69, 40.94], [-2.7, 2.46, 40.96], [-3.78, 4.07, 39.71], [-4.9, 2.45, 38.49], [-4.86, 5.68, 38.46], [-2.22, 0.7, 38.39], [-7.66, 4.07, 38.39], [-10.42, 5.69, 38.29], [-10.47, 2.46, 38.31], [-0.65, 4.07, 37.06], [-1.74, 2.45, 35.82], [-1.72, 5.7, 35.82], [-9.97, 0.72, 35.74], [-4.51, 4.04, 35.75], [-7.32, 5.7, 35.6], [-7.34, 2.49, 35.62], [-8.41, 4.09, 34.34], [-9.48, 2.45, 33.08], [-9.48, 5.72, 33.07], [-6.6, 0.77, 33.15], [-1.32, 4.07, 33.21], [-4.02, 5.62, 33.06], [-3.95, 2.39, 32.92], [-5.03, 4.04, 31.74], [-6.09, 2.42, 30.42], [-6.15, 5.76, 30.64], [-8.65, 4.07, 30.58]], "relaxed_positions_A": [[-0.55, 2.8, 7.03], [-2.59, 2.74, 7.12], [-2.58, 6.05, 7.35], [-0.8, 5.94, 7.01], [-3.53, 4.49, 7.82], [-5.49, 4.43, 7.86], [-5.47, 0.95, 7.85], [-3.32, 0.94, 8.01], [-0.55, 4.47, 9.83], [-2.72, 4.39, 9.89], [-2.7, 0.98, 9.94], [-0.78, 0.87, 9.92], [-3.51, 6.16, 10.76], [-5.46, 6.08, 10.81], [-5.47, 2.64, 10.83], [-3.29, 2.58, 10.89], [-0.55, 6.12, 12.72], [-2.72, 6.06, 12.75], [-2.72, 2.63, 12.78], [-0.77, 2.55, 12.83], [-3.5, 1.09, 13.67], [-5.44, 1.0, 13.71], [-5.45, 4.31, 13.75], [-3.28, 4.25, 13.78], [-0.55, 1.04, 15.62], [-2.72, 0.98, 15.65], [-2.72, 4.29, 15.69], [-0.77, 4.2, 15.73], [-3.5, 2.75, 16.57], [-5.44, 2.66, 16.62], [-5.45, 5.96, 16.65], [-3.28, 5.91, 16.69], [-0.55, 2.7, 18.52], [-2.72, 2.64, 18.55], [-2.72, 5.95, 18.59], [-0.77, 5.86, 18.64], [-3.5, 4.4, 19.47], [-5.44, 4.32, 19.52], [-5.45, 0.88, 19.55], [-3.28, 0.83, 19.59], [-0.55, 4.36, 21.42], [-2.72, 4.3, 21.45], [-2.72, 0.87, 21.49], [-0.77, 0.78, 21.54], [-3.5, 6.06, 22.37], [-5.44, 5.97, 22.42], [-5.45, 2.54, 22.45], [-3.28, 2.49, 22.49], [-0.57, 6.02, 24.3], [-2.76, 5.98, 24.38], [-2.74, 2.53, 24.39], [-0.78, 2.44, 24.44], [-3.51, 1.0, 25.27], [-5.44, 0.89, 25.31], [-5.44, 4.21, 25.35], [-3.28, 4.14, 25.34], [-0.61, 0.94, 27.15], [-2.77, 0.95, 27.34], [-2.76, 4.18, 27.31], [-0.8, 4.09, 27.33], [-3.51, 2.69, 28.2], [-5.33, 2.56, 27.99], [-5.27, 5.86, 28.21], [-3.2, 5.81, 28.16], [-6.0, 2.8, 7.03], [-8.04, 2.74, 7.12], [-8.03, 6.05, 7.35], [-6.25, 5.94, 7.01], [-8.98, 4.49, 7.82], [-0.04, 4.43, 7.86], [-0.02, 0.95, 7.85], [-8.77, 0.94, 8.01], [-6.0, 4.47, 9.83], [-8.17, 4.39, 9.89], [-8.15, 0.98, 9.94], [-6.23, 0.87, 9.92], [-8.96, 6.16, 10.76], [-0.01, 6.08, 10.81], [-0.02, 2.64, 10.83], [-8.74, 2.58, 10.89], [-6.0, 6.12, 12.72], [-8.17, 6.06, 12.75], [-8.17, 2.63, 12.78], [-6.22, 2.55, 12.83], [-8.95, 1.09, 13.67], [-10.89, 1.0, 13.71], [-10.9, 4.31, 13.75], [-8.73, 4.25, 13.78], [-6.0, 1.04, 15.62], [-8.17, 0.98, 15.65], [-8.17, 4.29, 15.69], [-6.22, 4.2, 15.73], [-8.95, 2.75, 16.57], [-10.89, 2.66, 16.62], [-10.9, 5.96, 16.65], [-8.73, 5.91, 16.69], [-6.0, 2.7, 18.52], [-8.17, 2.64, 18.55], [-8.17, 5.95, 18.59], [-6.22, 5.86, 18.64], [-8.95, 4.4, 19.47], [-10.89, 4.32, 19.52], [-10.9, 0.88, 19.55], [-8.73, 0.83, 19.59], [-6.0, 4.36, 21.42], [-8.17, 4.3, 21.45], [-8.17, 0.87, 21.49], [-6.22, 0.78, 21.54], [-8.95, 6.06, 22.37], [-10.89, 5.97, 22.42], [-10.9, 2.54, 22.45], [-8.73, 2.49, 22.49], [-6.01, 6.02, 24.32], [-8.17, 5.97, 24.37], [-8.17, 2.52, 24.4], [-6.23, 2.44, 24.45], [-8.94, 0.99, 25.32], [-10.87, 0.89, 25.24], [-10.9, 4.22, 25.28], [-8.73, 4.14, 25.36], [-6.02, 0.91, 27.24], [-8.17, 0.88, 27.4], [-8.2, 4.18, 27.3], [-6.25, 4.13, 27.38], [-8.97, 2.66, 28.22], [-10.74, 2.54, 27.78], [-10.85, 5.88, 28.04], [-8.8, 5.77, 28.23], [-3.76, 0.7, 48.97], [-1.38, 5.65, 48.97], [-1.39, 2.48, 48.97], [-2.49, 4.06, 47.73], [-3.58, 2.44, 46.48], [-3.58, 5.69, 46.47], [-0.68, 0.7, 46.43], [-6.32, 4.07, 46.12], [-8.94, 5.69, 46.25], [-8.93, 2.44, 46.25], [-10.03, 4.06, 45.02], [-0.25, 2.44, 43.79], [-0.25, 5.68, 43.79], [-8.5, 0.69, 43.67], [-3.0, 4.07, 43.69], [-5.76, 5.7, 43.56], [-5.78, 2.43, 43.57], [-6.87, 4.07, 42.34], [-8.0, 2.45, 41.12], [-7.95, 5.68, 41.09], [-5.31, 0.7, 41.02], [-10.75, 4.06, 41.02], [-2.62, 5.68, 40.92], [-2.66, 2.45, 40.94], [-3.74, 4.07, 39.69], [-4.87, 2.45, 38.47], [-4.82, 5.68, 38.44], [-2.18, 0.7, 38.37], [-7.62, 4.06, 38.37], [-10.39, 5.68, 38.26], [-10.43, 2.45, 38.29], [-0.61, 4.07, 37.04], [-1.71, 2.45, 35.81], [-1.7, 5.68, 35.8], [-9.96, 0.71, 35.7], [-4.51, 4.03, 35.7], [-7.32, 5.69, 35.6], [-7.34, 2.48, 35.62], [-8.42, 4.09, 34.35], [-9.49, 2.46, 33.1], [-9.48, 5.71, 33.09], [-6.64, 0.78, 33.1], [-1.35, 4.07, 33.12], [-4.04, 5.64, 33.09], [-3.99, 2.41, 32.97], [-5.05, 4.05, 31.78], [-6.1, 2.44, 30.46], [-6.15, 5.75, 30.66], [-8.66, 4.08, 30.52]], "largest_force_eV_per_A": 0.033}, "notes_on_the_results": {"warnings": ["K₂PtCl₄'s bare levels, and so the dipole, are those of its partly filled plane, and may be far from a real surface's. So may the line-up, where the crystals hardly bond."]}, "run_times": ["structure search with the learned potential PET-MAD and D3 (177 atoms): 401 s on 16 vCPUs (AMD EPYC).", "r²SCAN+rVV10 potentials and edges of a bulk crystal in our DFT code, 2 runs (7 to 8 atoms): 4 to 5 s each on 16 vCPUs (AMD EPYC).", "HSE06 band edges of a bulk crystal in our DFT code, 2 runs (7 to 8 atoms): 10 to 22 s each on 16 vCPUs (AMD EPYC, Intel Xeon).", "r²SCAN+rVV10 relaxation of a slab in our DFT code, 3 runs (49 to 177 atoms): 46 to 667 s each on 16 vCPUs (AMD EPYC).", "r²SCAN+rVV10 single point of a slab in our DFT code, 3 runs (49 to 177 atoms): 36 to 221 s each on 16 vCPUs (AMD EPYC, Intel Xeon)."]}